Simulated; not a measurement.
{"material": "amorphous Si₄₅Ta₃₈Al₁₇ oxynitride with 38% N", "family": "silicate, aluminate and oxynitride glasses", "design": {"Al": 17, "Mg": 0, "Sr": 0, "La": 0, "Y": 0, "Sc": 0, "Ta": 38, "Ti": 0, "nitrogen": 38}, "nominal_atomic_percent": {"Si": 16.25, "Ta": 13.72, "Al": 6.14, "O": 39.61, "N": 24.28}, "method": "One small cell of this glass, which a learned potential quenched from the melt. r²SCAN in the DFT code relaxed the atoms without spin, in a cell whose volume the potential had set, and HSE06 was run on the result. A gap lies between a cell's highest filled and lowest empty levels at Γ, so tail and defect states count. The formation energy is from the elements' crystals and O₂ and N₂ molecules, with no correction. The quench is many orders of magnitude faster than any real melt's, and the glass has no hydrogen or pores, so a deposited film may be denser or lighter. This composition may crystallise, unmix or lose nitrogen when it is really melted.", "check_against_measurements": "None of these values has been checked against measurements.", "atoms_in_the_cell": {"Al": 6, "N": 19, "O": 32, "Si": 12, "Ta": 11}, "shows_crystalline_order": false, "formation_energy_ev_per_atom": -2.147, "r2scan_gap_ev": 2.598, "hse06_gap_ev": 3.467, "relaxation": {"converged": true, "steps": 10, "energy_change_ev": -0.304, "largest_force_left_ev_per_angstrom": 0.031}, "structure_from_the_learned_potential": {"cubic_cell_side_angstrom": 10.266, "positions_angstrom": {"Al": [[8.209, 6.618, 9.273], [8.873, 2.3, 7.194], [9.08, 4.439, 1.307], [6.621, 3.359, 5.496], [7.494, 8.754, 2.655], [0.048, 6.981, 1.587]], "N": [[10.265, 8.633, 5.059], [1.054, 6.816, 3.292], [3.53, 10.185, 2.237], [9.096, 0.715, 6.18], [6.713, 5.197, 5.609], [4.813, 0.503, 10.102], [3.021, 3.221, 6.206], [3.591, 7.196, 2.208], [4.409, 5.88, 7.243], [2.55, 2.255, 0.515], [5.515, 1.856, 2.291], [9.822, 3.705, 6.305], [1.458, 4.688, 8.183], [1.19, 9.738, 3.002], [6.426, 9.726, 1.547], [3.846, 8.681, 4.938], [7.843, 2.364, 4.275], [8.474, 10.261, 3.419], [0.443, 2.14, 3.499]], "O": [[3.062, 1.807, 8.348], [3.656, 4.892, 9.903], [6.563, 6.071, 8.528], [7.697, 3.475, 1.691], [5.282, 8.886, 7.995], [9.212, 8.19, 2.383], [10.054, 3.401, 0.204], [6.562, 7.516, 6.17], [9.73, 1.655, 8.595], [8.158, 1.334, 0.425], [0.86, 6.056, 6.083], [6.875, 7.402, 3.56], [4.374, 0.75, 6.405], [9.221, 5.929, 8.035], [1.802, 0.684, 6.323], [5.261, 7.584, 0.073], [8.918, 6.447, 4.894], [0.807, 7.889, 0.335], [0.333, 0.932, 0.894], [2.302, 9.943, 9.662], [2.994, 5.515, 4.648], [6.636, 10.174, 5.234], [3.037, 2.185, 3.42], [7.2, 2.671, 6.981], [5.193, 3.095, 4.614], [8.963, 6.064, 0.599], [1.501, 5.178, 1.177], [0.582, 8.814, 8.102], [4.077, 4.272, 2.441], [7.796, 8.351, 9.481], [9.621, 4.714, 2.968], [2.772, 7.484, 8.935]], "Si": [[7.309, 6.623, 4.885], [0.038, 5.057, 7.254], [7.999, 0.733, 4.904], [4.465, 2.884, 3.232], [1.588, 8.543, 9.399], [6.086, 6.042, 6.935], [4.975, 0.403, 1.551], [3.216, 1.021, 9.739], [0.207, 6.924, 4.775], [9.924, 9.309, 3.439], [9.657, 1.776, 10.19], [3.082, 1.664, 6.732]], "Ta": [[2.788, 4.97, 6.467], [9.62, 3.373, 4.302], [2.912, 8.675, 3.229], [2.741, 5.662, 2.758], [5.16, 9.345, 6.097], [1.924, 3.983, 10.011], [6.101, 9.155, 9.787], [1.753, 1.254, 2.298], [7.429, 1.688, 2.202], [4.307, 6.449, 9.151], [0.325, 9.854, 6.541]]}}, "structure_relaxed_by_dft": {"cubic_cell_side_angstrom": 10.266, "positions_angstrom": {"Al": [[8.22, 6.618, 9.256], [8.85, 2.275, 7.198], [9.073, 4.45, 1.33], [6.63, 3.341, 5.496], [7.494, 8.731, 2.652], [0.115, 6.939, 1.599]], "N": [[0.014, 8.634, 5.079], [1.095, 6.851, 3.323], [3.527, 10.179, 2.264], [9.062, 0.679, 6.194], [6.766, 5.175, 5.629], [4.775, 0.455, 10.104], [3.012, 3.209, 6.143], [3.65, 7.213, 2.297], [4.429, 5.827, 7.234], [2.518, 2.299, 0.455], [5.52, 1.839, 2.271], [9.78, 3.686, 6.306], [1.467, 4.623, 8.177], [1.196, 9.772, 3.047], [6.416, 9.659, 1.509], [3.828, 8.664, 5.01], [7.854, 2.358, 4.254], [8.47, 10.228, 3.418], [0.436, 2.174, 3.494]], "O": [[3.082, 1.834, 8.31], [3.647, 4.964, 9.926], [6.571, 6.069, 8.531], [7.647, 3.533, 1.729], [5.22, 8.832, 8.02], [9.232, 8.159, 2.381], [10.063, 3.41, 0.241], [6.561, 7.511, 6.182], [9.72, 1.667, 8.612], [8.211, 1.354, 0.493], [0.868, 6.023, 6.073], [6.874, 7.4, 3.579], [4.387, 0.759, 6.409], [9.238, 5.91, 8.039], [1.783, 0.696, 6.299], [5.255, 7.525, 0.094], [8.933, 6.458, 4.897], [0.815, 7.936, 0.365], [0.392, 0.932, 0.889], [2.26, 9.987, 9.614], [3.035, 5.523, 4.644], [6.585, 10.193, 5.173], [3.039, 2.252, 3.333], [7.166, 2.604, 6.972], [5.208, 3.116, 4.582], [8.973, 6.057, 0.595], [1.449, 5.256, 1.194], [0.535, 8.806, 8.102], [4.159, 4.335, 2.414], [7.782, 8.338, 9.45], [9.607, 4.717, 2.985], [2.725, 7.5, 8.91]], "Si": [[7.316, 6.619, 4.902], [0.047, 5.015, 7.259], [7.981, 0.711, 4.89], [4.485, 2.936, 3.189], [1.551, 8.57, 9.39], [6.107, 6.024, 6.936], [4.979, 0.367, 1.544], [3.215, 1.043, 9.704], [0.222, 6.922, 4.786], [9.926, 9.293, 3.424], [9.69, 1.778, 10.209], [3.077, 1.654, 6.71]], "Ta": [[2.796, 4.952, 6.429], [9.62, 3.384, 4.316], [2.91, 8.683, 3.282], [2.8, 5.677, 2.754], [5.157, 9.338, 6.112], [1.902, 4.018, 10.034], [6.081, 9.09, 9.8], [1.734, 1.254, 2.322], [7.428, 1.767, 2.202], [4.27, 6.478, 9.094], [0.31, 9.849, 6.542]]}}, "run_times": ["a learned potential's quench at 7 K/ps in LAMMPS, 4 melts to a run, 4 runs (399 to 404 atoms): 5,320 to 5,414 s each on 4 vCPUs (AMD EPYC).", "a learned potential's quench of 6 small cells in LAMMPS (80 atoms): 289 s on 4 vCPUs (AMD EPYC).", "r²SCAN relaxation, 6 runs (78 to 83 atoms): 25 to 64 s each on 16 vCPUs (AMD EPYC, Intel Xeon).", "r²SCAN single point, 6 runs (78 to 83 atoms): 7 to 21 s each on 16 vCPUs (AMD EPYC, Intel Xeon).", "HSE06 single point, 6 runs (78 to 83 atoms): 14 to 37 s each on 16 vCPUs (AMD EPYC, Intel Xeon)."]}